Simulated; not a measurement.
{"reaction": "Pt(PF3)3 + CH3CH2I → Pt(C2H5)I(PF3)3", "what": "Oxidative addition in the gas: the metal inserts into the C–I bond of CH3CH2I.", "about": "One reaction of two uncharged molecules in the gas. The first is a precursor for atomic layer or chemical vapour deposition, a fragment of one or the product of its earlier exchanges, and the other a co-reactant, etchant, by-product or radical that it may meet. Such reactions run where doses overlap, and are only analogues of those on a surface. The reaction was listed by rule, so the same pair may react faster in another way, and its molecules may never have been made. Each is taken as a monomer, though some, such as BH3 and many of Al's, dimerise. Formulas show which atoms are joined, and no multiple bonds.", "method": {"program": "PySCF 2.15.1, in Gaussian basis sets with density fitting. Elements beyond Kr have scalar-relativistic core potentials, and lighter ones no relativity.", "search": "The learned potential OrbMol-v2 searched each molecule's shapes, conformers and spins. It sought the path from random guesses with the bonds half made, and by drawing the free molecules together, and followed each saddle down on both sides. Isomers of one complex are taken to interconvert freely.", "structures": "The lowest few forms of each molecule and the lowest path's saddles were relaxed in ωB97X-D3(BJ), in def2-TZVP with def2-SVP on C and H. So were that path's intermediates, and the reactants' complex and the deepest one where the potential binds them by over 34 kJ/mol, in one whole spin. That functional also gave the harmonic vibrations (by finite differences), the dipoles, the Mayer bond orders and the Hirshfeld charges, whose free atoms are spherical, spin-restricted Hartree–Fock ones.", "energies": "Single points on those structures in def2-TZVPD, with no counterpoise correction. ωB97M-V is the main method, and each molecule has the spin that is lowest in it. Open shells are unrestricted, and so is a singlet saddle, pair's complex or molecule with a partly filled d shell, where ωB97X-D3(BJ) finds that lower. Those states were tested for stability only in that functional, from which the others start. The d⁰ molecules of Cr, Ru and Os were tested too, unless a doubt says otherwise, but are taken as open shells only where all four functionals prefer that by 8 kJ/mol or more, since exact exchange favours it. Other singlet molecules are restricted and untested. r²SCAN has no exact exchange, and usually puts barriers too low. Spin–orbit coupling is left out, but for the levels of free O, OH and halogen atoms, which are from separate first-order PBE0 runs in our DFT code.", "thermal_terms": "Ideal gases at 1 bar, of rigid rotors with unscaled harmonic vibrations, each in one conformer. The entropy of modes under about 100 cm⁻¹ is damped by Grimme's formula. All the methods share these terms.", "rates": "Transition-state theory from the free reactants over each saddle, with Eckart's tunnelling. That is in series with their meeting, as hard spheres 5 Å across, and with the products' parting, by detailed balance with such a meeting (or for a single product, with its falling apart at kT/h). They're forward rates, in the limit of high pressure, with any complex in a steady state. An error of 10 kJ/mol changes one eightfold at 300 °C. The shared entropies' error can be tenfold too, and isn't in the spread."}, "known_errors": ["Against measurements on small molecules, ωB97M-V missed three of our five marks. Its reaction enthalpies are off by 7 kJ/mol on average (8%) in 27 cases with no transition metal, which passed, and by 20 (24%) in 14 with one, which missed. Its 16 rates of abstraction are off threefold on average, which passed. Its 12 other rates are off twentyfold, and their changes between like cases by 106%, which missed. The worst are its only two of transition metals: Ti(NMe2)4 with NH3 is ten million times too slow, for no known reason, and Fe(CO)4 with H2, which changes spin, 20,000 times too fast. Its 20 activation energies are off by 7 kJ/mol (42%), which missed. In that order CCSD(T), which lacks that Ti case, is off by 6%, 16%, elevenfold, eightfold and 21%. Four more cases have no calculated rate. Nearly all the rates are of silanes and germanes, and none is of Mo, W, Ru, Rh or Ir, nor of an exchange between centres, a silylation, an addition to an oxo or a transfer of O.", "In 47 random cases with a rate, most of them small, a separate search from other random starts gave one over ten times higher in 1 (2%), by 300,000 times, and over ten times lower in 2.", "DFT refines only the potential's lowest saddle for a stage, unless that fails. "], "molecules": {"Pt(PF3)3": {"spin": "singlet", "charges_e": ["Pt -0.03"], "dipole_D": 0.01, "symmetry_number": 6}, "CH3CH2I": {"spin": "singlet", "reacting_bonds": ["C–I 2.13 Å, order 1.03"], "charges_e": ["C -0.08"], "dipole_D": 1.91, "symmetry_number": 1}, "Pt(C2H5)I(PF3)3": {"spin": "singlet", "reacting_bonds": ["Pt–C 2.12 Å, order 0.84", "Pt–I 2.69 Å, order 0.58"], "charges_e": ["Pt +0.15"], "dipole_D": 3.61, "symmetry_number": 1}}, "the_parted_bond_in_the_product": "C–I 4.81 Å, order 0.16", "reaction_enthalpy_at_298_K_kJ_mol": {"ωB97M-V": -46.3, "PW6B95-D3(BJ)": -40.9, "PBE0-D3(BJ)": -50.7, "r²SCAN-D4": -56.1, "range": "15.2 kJ/mol, 31% of their mean size", "signs": "agree"}, "of_which_zero_point_kJ_mol": 5.5, "reaction_entropy_at_298_K_J_mol_K": -189.4, "ωB97M-V_reaction_free_energy_at_1_bar_kJ_mol": {"100 °C": 25.0, "200 °C": 44.7, "300 °C": 64.3, "400 °C": 83.7}, "paths": [{"whole_spin": "singlet", "tries": 128, "path": "The lowest found. A lower one may exist.", "stages": [{"saddle_between": "the reactants' complex and the product, by descents on the potential, whose saddle is like this one", "imaginary_mode_cm-1": "380i", "enthalpy_over_the_free_reactants_at_298_K_kJ_mol": {"ωB97M-V": 105.9, "PW6B95-D3(BJ)": 97.9, "PBE0-D3(BJ)": 94.4, "r²SCAN-D4": 85.9, "range": "20.0 kJ/mol, 21% of their mean size", "signs": "agree"}, "of_which_zero_point_kJ_mol": -0.4, "entropy_at_298_K_J_mol_K": -177.6, "parting": ["C–I 2.64 Å, order 0.59"], "forming": ["Pt–C 2.74 Å, order 0.28", "Pt–I 2.71 Å, order 0.45"], "charge_on_the_first_reactants_atoms_e": -0.01, "structure_Å": "Pt 0.00 0.00 0.00; F -0.05 -1.91 2.65; P -0.01 -0.42 2.18; F 1.19 0.06 3.07; F -1.16 0.14 3.09; F -1.31 -3.00 -0.19; P -0.93 -1.75 -1.04; F -0.09 -2.48 -2.14; F -2.27 -1.60 -1.83; F 3.03 1.24 -0.35; P 1.88 0.45 -1.08; F 2.73 -0.75 -1.59; F 1.88 1.30 -2.40; C 0.46 3.74 -0.15; H 1.16 4.40 0.39; H -0.42 4.31 -0.46; H 0.98 3.39 -1.05; C 0.12 2.62 0.79; H 1.00 2.13 1.21; H -0.63 2.83 1.56; I -2.00 1.76 -0.55"}], "lowest_complexes_found": [{"what": "the reactants' complex", "enthalpy_over_the_free_reactants_at_298_K_kJ_mol": {"ωB97M-V": -49.5, "PW6B95-D3(BJ)": -46.1, "PBE0-D3(BJ)": -54.0, "r²SCAN-D4": -50.0, "range": "7.9 kJ/mol, 16% of their mean size", "signs": "agree"}, "entropy_at_298_K_J_mol_K": -165.8, "parting": ["C–I 2.13 Å, order 1.00"], "forming": ["Pt–C 3.81 Å, order 0.00", "Pt–I 2.74 Å, order 0.39"], "charge_on_the_first_reactants_atoms_e": -0.17}]}], "rates": {"°C": [100, 200, 300, 400], "log10_rate_constant_cm3_per_molecule_and_s": {"ωB97M-V": [-30.6, -27.4, -25.2, -23.7], "PW6B95-D3(BJ)": [-29.5, -26.5, -24.5, -23.1], "PBE0-D3(BJ)": [-29.0, -26.1, -24.2, -22.8], "r²SCAN-D4": [-27.8, -25.1, -23.4, -22.2], "range": [2.8, 2.3, 1.8, 1.5]}, "ωB97M-V_log10_chance_per_collision": [-20.9, -17.7, -15.6, -14.1], "ωB97M-V_limited_at_300_°C_by": "a saddle", "ωB97M-V_tunnelling_factor_at_the_highest_saddle": [1.1, 1.1, 1.0, 1.0]}, "doubts": ["A single product has to lose its energy in collisions, so at a reactor's low pressure the rate can be far lower, or the product may fall apart in another way.", "Only side-on paths were sought, and none by attack on the carbon's back or by radicals.", "Some of these results are doubtful; see the notes after them."], "notes_on_the_results": {"doubts": ["The product's values are for its lowest isomer, whose new ligands are 179° apart. The path may end in a higher isomer that has them side by side, and no way between the two was sought."]}, "run_times": ["search over shapes, conformers and spins, with the learned potential OrbMol-v2, 3 runs (8 to 21 atoms): 19 to 80 s each on 4 vCPUs (AMD EPYC, Intel Xeon).", "ωB97X-D3(BJ) relaxations and vibrations, and single points in four functionals, in PySCF, 2 runs (13 to 21 atoms): 1,289 to 6,476 s each on 32 vCPUs (AMD EPYC, Intel Xeon).", "ωB97X-D3(BJ) relaxations and vibrations, and single points in four functionals, in PySCF (8 atoms): 100 s on 4 vCPUs (AMD EPYC).", "search for a reaction's path, with the learned potential OrbMol-v2, 2 runs (21 atoms): 549 to 839 s each on 16 vCPUs (AMD EPYC, Intel Xeon).", "ωB97X-D3(BJ) saddle search and vibrations, and single points in four functionals, in PySCF (21 atoms): 5,923 s on 32 vCPUs (AMD EPYC).", "ωB97X-D3(BJ) relaxation of a complex, its vibrations, and single points in four functionals, in PySCF (21 atoms): 4,216 s on 32 vCPUs (AMD EPYC)."]}